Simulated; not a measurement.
{"series": "Local modes of Si_C–Si_C in 4H-SiC, by charge", "what_changes": "the charge", "about": "These values are gathered from the members' own records, and the series may have further members that aren't given here. A pair of members is compared in the methods that have both. The methods disagree on it if two put it in opposite orders, each by more than any stated margin, and it's otherwise too close to tell if one is within that margin. Signs are counted likewise. A percentage is null where the mean size is within the margin. Agreement between methods doesn't show that they're right.", "quantities": [{"quantity": "the harmonic wavenumber of the highest local vibrational mode of the defect's light atoms and their neighbours, in cm⁻¹", "methods_and_checks": ["Plane-wave PAW DFT in VASP, by finite displacements, in cells of 64 to 224 sites. Each method relaxes the defect itself, on one fixed lattice. A mode counts as local only outside the host's phonon bands, so a defect with none may still vibrate faster than one whose mode lies in a gap between them. Another method's value is for the mode that is highest in r²SCAN, though it may not be that method's own highest. It's r²SCAN's value times their ratio, which may be from a smaller cell or fewer k-points. A small v is a vacancy. For modes of heavier atoms, r²SCAN passed a check against 45 measured lines in semiconductors, with none in an oxide. It found no mode for one. Its harmonic values of the rest were 2.0% off on average and 9% at worst, and its changes between defects in one host were 8% off, with the right sign in 269 of the 270 that were over 3%. HSE06 was about 2% off, and PBEsol and RPBE 3 to 4% too low."], "members": [{"member": "0", "note": "In r²SCAN it lies in the gap between the host's phonon bands, from 627 to 740 cm⁻¹. The light atom with the largest share is Si (33%), which is nearest to Si at 2.14 Å and Si at 2.14 Å.", "r²SCAN": 690.0, "HSE06": 690.0, "PBEsol": 669.0, "RPBE": 677.0}, {"member": "+1", "note": "In r²SCAN it lies in the gap between the host's phonon bands, from 627 to 740 cm⁻¹. The light atom with the largest share is Si (22%), which is nearest to Si at 2.16 Å and Si at 2.16 Å.", "r²SCAN": 678.0, "HSE06": 677.0, "PBEsol": 658.0, "RPBE": 665.0}, {"member": "+2", "note": "In r²SCAN it lies in the gap between the host's phonon bands, from 627 to 740 cm⁻¹. The light atom with the largest share is Si (25%), which is nearest to Si at 2.18 Å and Si at 2.18 Å.", "r²SCAN": 669.0, "HSE06": 667.0, "PBEsol": 648.0, "RPBE": 655.0}], "agreement": {"margin": 10.0, "all methods": {"on_each_member's_sign": {"agree": 3, "disagree": 0}, "on_each_pair's_order": {"agree": 2, "disagree": 0, "too_close_to_tell": 1}}, "HSE06 against r²SCAN": {"on_each_member's_sign": {"agree": 3, "disagree": 0}, "on_each_pair's_order": {"agree": 2, "disagree": 0, "too_close_to_tell": 1}, "mean_difference": -1.0, "mean_absolute_difference_as_percent_of_the_mean_size": 0.1, "mean_absolute_difference_in_changes_between_members_as_percent_of_their_mean_size": 9.5}, "PBEsol against r²SCAN": {"on_each_member's_sign": {"agree": 3, "disagree": 0}, "on_each_pair's_order": {"agree": 2, "disagree": 0, "too_close_to_tell": 1}, "mean_difference": -20.7, "mean_absolute_difference_as_percent_of_the_mean_size": 3.0, "mean_absolute_difference_in_changes_between_members_as_percent_of_their_mean_size": 4.8}, "RPBE against r²SCAN": {"on_each_member's_sign": {"agree": 3, "disagree": 0}, "on_each_pair's_order": {"agree": 2, "disagree": 0, "too_close_to_tell": 1}, "mean_difference": -13.3, "mean_absolute_difference_as_percent_of_the_mean_size": 2.0, "mean_absolute_difference_in_changes_between_members_as_percent_of_their_mean_size": 4.8}}}]}